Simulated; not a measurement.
{"title": "Diffusion of In through Ta₂AlC, as an interstitial", "series": ["Guests in Ta₂AlC, between the sites", "In in conducting carbides, between the sites"], "method": "Plane-wave PAW DFT in our DFT code, in a neutral periodic cell of the ideal crystal, of fixed size, at 0 K, with no zero-point energy or spin–orbit coupling. The learned potential PET-OMat-S 1.0 proposed starting structures, and gives none of the values. r²SCAN relaxed them with quicker settings: a 2×2×2 k-mesh, a smearing of 0.2 eV, coarser grids, larger cores for a host's late metals, and plane waves that fade out around 390 eV. r²SCAN's energies are single points at those structures, on a 6×6×5 mesh (interpolated from a coarser one) with that cutoff at 390 eV and a search for lower electronic and magnetic states, and are extrapolated from a smearing of 0.1 eV to none. PBEsol, RPBE and optB86b-vdW gave single points on the coarse mesh, with spin only where r²SCAN has moments and with those structures stretched to each one's own lattice, and take r²SCAN's correction for the mesh. Tantalum has 13 valence electrons.", "search": "Since a low form had been set aside, a wider search let a displaced atom go about 6.1 Å from the guest, in place of 4.7. That one is kept. In it the potential found 26 forms and tried 114 paths between them. Over all the searches, r²SCAN made 62 relaxations, screened the saddles that could matter by single points, and made 67 climbing-image elastic bands, from bent starts. No saddle's vibrations were calculated. The search lets the guest push out a host atom that stays near, but adds no other defect to the ideal crystal. This is diffusion through the perfect lattice, while in a real film grain boundaries are often much faster.", "definitions": "The migration barrier is the highest saddle of the lowest path found on which the guest can travel without end, over the defect's lowest form. The highest saddle over the guest's own element is the solution energy plus the barrier. The guest comes from body-centred tetragonal In. The host's formation energy takes its carbon from diamond. A relaxation volume is by how much the defect would swell the crystal at a fixed shape (which the bulk modulus also assumes), and directions are on the conventional cell's three axes.", "known_errors": "Interstitials' barriers in compounds haven't been checked against measurements. In tests, a final mesh 1.6 times as dense moved 9 barriers by 0.01 eV on average (0.4% of their size, and 0.03 eV at most), and 21 vacancies' formation energies by 0.03 eV on average (1.4% of their size, and 0.13 eV at most). Cells of twice the size moved 14 barriers by 0.09 eV on average (3.0% of their size, and 0.39 eV at most), and 12 vacancies' formation energies by 0.07 eV on average (2.3% of their size, and 0.29 eV at most). VASP in our DFT code's place moved 7 barriers by 0.01 eV on average (0.3% of their size, and 0.02 eV at most), and 4 vacancies' formation energies by 0.01 eV on average (0.3% of their size, and 0.02 eV at most). The search can miss a lower path or form. Of 53 routes that a test searched again, twice as hard and with other potentials, 4 ended with a saddle or a resting form over 0.1 eV lower, and 2 with one that much higher, by up to 23% of the barrier. ", "doubts": ["Some of these results are doubtful; see the notes after them."], "host": {"name": "Ta₂AlC", "structure": "layered MAX phase", "space_group": "P6_3/mmc (194)", "r²SCAN lattice constants, Å": [3.076, 3.076, 13.93], "r²SCAN bulk modulus, GPa": 205, "supercell": "128 sites, at least 12.3 Å from their images", "formation energy, eV per atom": {"r²SCAN": -0.62, "PBEsol": -0.58, "RPBE": -0.56, "optB86b-vdW": -0.57}}, "values": {"migration barrier, eV": {"r²SCAN": 0.16, "PBEsol": 0.14, "RPBE": 0.15, "optB86b-vdW": 0.14}, "solution energy, eV": {"r²SCAN": 2.86, "PBEsol": 2.72, "RPBE": 2.96, "optB86b-vdW": 2.78}, "highest saddle over the guest's own element, eV": {"r²SCAN": 3.02, "PBEsol": 2.86, "RPBE": 3.11, "optB86b-vdW": 2.92}, "directions": "That barrier is for travel within the (0 0 1) plane or any equivalent.", "migration barrier in all three dimensions (an upper bound), eV": {"r²SCAN": 9.01, "PBEsol": 8.87, "RPBE": 8.57, "optB86b-vdW": 8.67}, "agreement": "r²SCAN, PBEsol, RPBE and optB86b-vdW put the migration barrier from 0.14 to 0.16 eV, a spread of 12% of r²SCAN's value."}, "rates": {"about": "Each is log₁₀ of a rate in s⁻¹, as ν exp(−E/kT) with that functional's energy. ν is 1.5 THz, the frequency in a sine-shaped well of the limiting hop's r²SCAN height, length and mass. That leaves out the entropy and the number of equivalent hops, which can add two or more decades, and an error of 0.1 eV is 0.75 decades at 400 °C. Where the barrier is under a few kT, this law doesn't hold.", "one interstitial's passages over the highest saddle": {"100 °C": {"r²SCAN": 10.0, "PBEsol": 10.3, "RPBE": 10.2, "optB86b-vdW": 10.3}, "400 °C": {"r²SCAN": 11.0, "PBEsol": 11.1, "RPBE": 11.1, "optB86b-vdW": 11.1}, "800 °C": {"r²SCAN": 11.4, "PBEsol": 11.5, "RPBE": 11.5, "optB86b-vdW": 11.5}}}, "the lowest form, in r²SCAN": {"form": "The guest is on a site of Al, 0.07 Å from its centre. Empty or shared site: Al (3.0 Å from the guest). An atom of Al (3.2 Å from the guest) lies off the sites, 2.42 Å from an atom of Al. An atom of Al (4.2 Å from the guest) lies off the sites, 2.4 Å from an atom of Al.", "guest's nearest atoms' distances, Å": {"Ta": [2.88, 2.88, 2.88, 2.88, 2.93, 2.93], "Al": [3.05, 3.07, 3.11, 3.17, 3.17, 3.24]}, "guest's moment, μB": 0.0, "relaxation volume, Å³": 17.3, "atoms around the guest (x y z from it, Å)": "Ta 0.08 -1.74 2.29; Ta 0.08 -1.74 -2.29; Ta -1.51 0.93 -2.27; Ta -1.51 0.93 2.26; Ta 1.60 0.93 2.27; Ta 1.60 0.93 -2.27; Al -3.05 0.08 0.00; Al 1.59 2.63 0.00; Al -1.52 2.72 0.00; Al 3.17 0.09 0.00; Al -0.29 -3.16 0.00; Al 2.05 -2.51 0.00"}, "the highest saddle, in r²SCAN": {"on a hop in which": "an atom of Al moves 1.86 Å, an atom of Al moves 1.86 Å, an atom of Al moves 1.3 Å and an atom of Al moves 1.3 Å", "guest's nearest atoms' distances, Å": {"Ta": [2.9, 2.9, 2.91, 2.91, 2.91, 2.91], "Al": [2.92, 2.92, 3.02, 3.02, 3.15, 3.15]}, "guest's moment, μB": 0.0, "relaxation volume, Å³": 17.5, "atoms around the guest (x y z from it, Å)": "Ta 0.00 -1.77 2.30; Ta 0.00 -1.77 -2.30; Ta 1.56 0.89 2.29; Ta -1.56 0.89 2.29; Ta 1.56 0.89 -2.29; Ta -1.56 0.89 -2.29; Al 1.77 2.32 0.00; Al -1.77 2.32 0.00; Al -1.51 -2.61 0.00; Al 1.51 -2.61 0.00; Al 3.15 -0.07 0.00; Al -3.15 -0.07 0.00"}, "path": {"about": "Energies here are r²SCAN's with the quicker settings, over form A, which is the lowest with the final ones. These hops can be repeated without end, and each round advances the guest by 2.66 Å along [1 -1 0] on average.", "forms": {"A": {"energy, eV": 0.0, "form": "The guest is on a site of Al, 0.07 Å from its centre. Empty or shared site: Al (3.0 Å from the guest). An atom of Al (3.2 Å from the guest) lies off the sites, 2.42 Å from an atom of Al. An atom of Al (4.2 Å from the guest) lies off the sites, 2.4 Å from an atom of Al."}}, "hops": [{"from": "A", "to": "A", "in which": "an atom of Al moves 1.79 Å, an atom of Al moves 1.79 Å and the guest moves 1.42 Å", "top, eV": null, "note": "Its top wasn't converged in DFT, but was judged to lie below the highest."}, {"from": "A", "to": "A", "in which": "an atom of Al moves 1.86 Å, an atom of Al moves 1.86 Å, an atom of Al moves 1.3 Å and an atom of Al moves 1.3 Å", "top, eV": 0.16}]}, "notes_on_the_results": {"doubts": ["Another hop of the path wasn't converged in r²SCAN, and its estimate is near enough to the highest that the barrier may be too low."]}, "run_times": ["r²SCAN relaxation of the perfect supercell, in our DFT code (128 atoms): 80 s on 16 vCPUs (AMD EPYC).", "r²SCAN single points at the full cutoff, on the fine mesh with a search for lower electronic states, and on the coarse mesh, in our DFT code (128 atoms): 468 s on 32 vCPUs (AMD EPYC).", "single points in PBEsol, RPBE, optB86b-vdW, in our DFT code (128 atoms): 204 s on 8 vCPUs (AMD EPYC).", "relaxations of a reference crystal or molecule in each functional, in our DFT code, 10 runs (1 to 8 atoms): 4 to 43 s each on 8 vCPUs (AMD EPYC, Intel Xeon).", "a search for forms and paths with the learned potential PET-OMat-S 1.0, which only proposes structures, 2 runs (129 atoms): 1,482 to 4,240 s each on 8 vCPUs (AMD EPYC, Intel Xeon).", "a stretch of the search for the lowest path, which is many r²SCAN relaxations and elastic bands, in our DFT code, 2 runs (129 atoms): 1,221 to 1,324 s each on one H100.", "r²SCAN single points at the full cutoff, on the fine mesh with a search for lower electronic states, and on the coarse mesh, in our DFT code, 4 runs (129 atoms): 33 to 69 s each on one H100.", "single points in PBEsol, RPBE, optB86b-vdW, in our DFT code (129 atoms): 46 s on one H100."]}